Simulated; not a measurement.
{"formula": "CaPt2Ga", "space_group": "R-3m", "property": "Bader charges", "method": {"name": "r²SCAN, with Bader's analysis of the density", "program": "our DFT code", "known_error": "In our tests on over 100 crystals, our DFT code's and VASP's mean charges of an element differed by 0.01 e in the median, and by about 0.3 e at most, in perchlorates, where our DFT code's match a calculation with all the electrons."}, "notes": ["Sites are numbered by element in the order of the structure's list, and are given only where an element's atoms differ by 0.05 e or more.", "A Bader charge is not an oxidation state: in a salt it's usually smaller, and in an alloy it also counts how the atoms share the space.", "Our own script averages the atoms' charges, and gives any maximum of the density on a bond between two like atoms of a non-metal or metalloid to those atoms.", "Electrons between the atoms, as in an electride, count as an atom's unless the density has a maximum there.", "The values leave out spin–orbit coupling."], "structure": {"cell": {"a": 5.578, "c": 24.171}, "sites": [["Ca", "3a", 0, 0, 0], ["Ca", "6c", 0, 0, 0.1397], ["Pt", "18h", 0.1655, 0.8345, 0.2515], ["Ga", "3b", 0, 0, 0.5], ["Ga", "6c", 0, 0, 0.3334]], "relaxed_in": "r²SCAN", "starting_structure": "a guess, made by putting other elements into another crystal's structure, and relaxing or resizing it with learned potentials"}, "values": {"mean_charges_e": {"Ca": 1.42, "Pt": -0.98, "Ga": 0.54}, "charges_of_unlike_sites_e": {"Ca1": 1.45, "Ca2": 1.4, "Ga1": 0.41, "Ga2": 0.61}, "mean_basin_volumes_Å3": {"Ca": 13.2, "Pt": 23.0, "Ga": 13.3}}, "ground_state": {"method": "r²SCAN", "program": "our DFT code", "energy_above_hull_meV_per_atom": 0, "magnetic_order": "none"}, "run_times": {"this_property": ["Our DFT code, r²SCAN single point with Bader charges (12 atoms, 450 k-points): 26 s on 4 vCPUs (AMD EPYC)."]}}